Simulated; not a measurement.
{"formula": "YHfPt", "space_group": "Pnma", "property": "Bader charges", "method": {"name": "r²SCAN, with Bader's analysis of the density", "program": "our DFT code", "known_error": "In our tests on over 100 crystals, our DFT code's and VASP's mean charges of an element differed by 0.01 e in the median, and by about 0.3 e at most, in perchlorates, where our DFT code's match a calculation with all the electrons."}, "notes": ["A Bader charge is not an oxidation state: in a salt it's usually smaller, and in an alloy it also counts how the atoms share the space.", "Our own script averages the atoms' charges, and gives any maximum of the density on a bond between two like atoms of a non-metal or metalloid to those atoms.", "Electrons between the atoms, as in an electride, count as an atom's unless the density has a maximum there.", "The values leave out spin–orbit coupling."], "caution": "The crystal's structure or ground state is in some doubt; see the notes after the results.", "structure": {"cell": {"a": 7.141, "b": 4.662, "c": 8.136}, "sites": [["Y", "4c", 0.0188, 0.25, 0.1774], ["Hf", "4c", 0.1437, 0.25, 0.5783], ["Pt", "4c", 0.2738, 0.25, 0.905]], "relaxed_in": "r²SCAN", "starting_structure": "a guess, made by putting other elements into another crystal's structure, and relaxing or resizing it with learned potentials"}, "values": {"mean_charges_e": {"Y": 1.62, "Hf": 1.4, "Pt": -3.02}, "mean_basin_volumes_Å3": {"Y": 16.3, "Hf": 16.5, "Pt": 34.9}}, "ground_state": {"method": "r²SCAN", "program": "our DFT code", "energy_above_hull_meV_per_atom": 0, "magnetic_order": "none"}, "notes_on_the_results": {"notes": ["The remaining notes are on the crystal's structure and ground state.", "Learned potentials relaxed some other structures of this formula and put them higher, and DFT didn't calculate them, so one may still be lower."]}, "run_times": {"this_property": ["Our DFT code, r²SCAN single point with Bader charges (12 atoms, 320 k-points): 50 s on 4 vCPUs (AMD EPYC)."]}}